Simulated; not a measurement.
{"formula": "Y2AuGa7", "space_group": "P4mm", "property": "orbital make-up of the electronic states", "method": {"name": "r²SCAN, with Löwdin's projections of the states", "program": "our DFT code", "known_error": "In our tests on 61 crystals, our DFT code and VASP agreed within 0.05 eV on a centre and 1 point on a share nine times in ten, but another choice of orbitals often changes a share by 10 to 60% of itself, and typically moves a centre by 0.1 eV, or by 0.3 for an early metal's d and 0.7 for a metal's p."}, "notes": ["Our DFT code projects the states on free atoms' orbitals, made orthogonal by Löwdin's method, and our own script averages over energy, so counts and shares are approximate.", "A shell's centre is the mean energy of the middle 80% of its filled states, over all its element's atoms, and its marks are the means around their 10% and 90% points. Its count includes its share of the bonds, so a formally empty shell has one too.", "Energies are from the Fermi level, and states are counted down to −12 eV, or −17 for Y 4d, Ga 4s and Ga 4p. A shell may have gaps between its marks, so its centre is a mean and needn't be a level. Weight in a distant band can pull a mark far out, and the centre too.", "Densities of states are of both spins, and are converged to about 5%, except beside narrow peaks and in dips. Those at the Fermi level are averaged over about 0.1 eV, so beside a steep edge they take in its tail.", "The rest of the states lies in shells that aren't named, such as most elements' outer s, or in no orbital, as between the atoms. Most metals' empty p shells aren't projected on, so their neighbours' counts and shares take in part of that weight.", "The d shell of Y is wide enough to take in part of the neighbours' states, so its weight in the filled states and at the Fermi level can be too high.", "These states are calculated without spin–orbit coupling, which would split Au 5d."], "structure": {"cell": {"a": 4.234, "c": 10.689}, "sites": [["Y", "1a", 0, 0, 0], ["Y", "1b", 0.5, 0.5, 0.5058], ["Au", "1a", 0, 0, 0.3856], ["Ga", "1a", 0, 0, 0.6147], ["Ga", "1b", 0.5, 0.5, 0.109], ["Ga", "1b", 0.5, 0.5, 0.8852], ["Ga", "2c", 0.5, 0, 0.2481], ["Ga", "2c", 0.5, 0, 0.7512]], "relaxed_in": "r²SCAN", "starting_structure": "a guess, made by putting other elements into another crystal's structure, and relaxing or resizing it with learned potentials"}, "values": {"filled_shells": {"Y 4d": {"electrons_per_atom": 2.0, "centre_eV": -2.9, "lower_mark_eV": -7.7, "upper_mark_eV": -0.6}, "Au 5d": {"electrons_per_atom": 9.5, "centre_eV": -5.99, "lower_mark_eV": -7.1, "upper_mark_eV": -4.4}, "Ga 4s": {"electrons_per_atom": 1.0, "centre_eV": -7.31, "lower_mark_eV": -11.0, "upper_mark_eV": -2.3}, "Ga 4p": {"electrons_per_atom": 2.2, "centre_eV": -4.26, "lower_mark_eV": -9.2, "upper_mark_eV": -1.2}}, "states_at_the_fermi_level_per_eV_per_atom": 0.2, "mean_states_per_eV_per_atom_in_ranges_from_the_fermi_level": {"−1.5 to 0 eV": 0.26, "−0.3 to 0 eV": 0.19, "0 to 0.3 eV": 0.3, "0 to 1.5 eV": 0.53}, "shares_at_the_fermi_level_percent": {"Ga 4p": 41, "Y 4d": 30, "Ga 4s": 20, "Au 5d": 3, "the rest": 7}, "states_at_the_fermi_level_per_eV_per_atom_of_its_element": {"Y 4d": 0.29, "Au 5d": 0.052, "Ga 4s": 0.056, "Ga 4p": 0.12}}, "ground_state": {"method": "r²SCAN", "program": "our DFT code", "energy_above_hull_meV_per_atom": 42, "magnetic_order": "none"}, "notes_on_the_results": {"notes": ["Within 1.5 eV of the Fermi level the density of states, per eV and atom and averaged over about 0.1 eV, is highest (0.76) at +1.45 eV. Within 1.5 eV of the Fermi level it is lowest (0.16) at −0.05 eV."]}, "run_times": {"this_property": ["Our DFT code, r²SCAN single point with density of states (10 atoms, 324 k-points, 1,536-point k-mesh for the density of states): 26 s on 16 vCPUs (AMD EPYC)."]}}